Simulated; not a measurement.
{"property": "binding of a point defect to a dislocation", "host": "Ta", "host_structure": "bcc", "dislocation": "1/2⟨111⟩ screw dislocation", "burgers_vector": "1/2⟨111⟩, 2.84 Å long", "line": "⟨111⟩", "defect": "Ar in place of Ta", "series": ["Substitutes for Ta, and its vacancy, at the 1/2⟨111⟩ screw dislocation in Ta, by defect", "Ar in place of Ta at the dislocations of Ta, by dislocation", "Substitutional Ar at the 1/2⟨111⟩ screw dislocation in bcc elements, by host"], "definition": "The defect's energy in the perfect crystal less that at its best place found at the core, each over the same cell without it, so that a positive value means attraction. The defect is defined by the atoms added and removed, and may take any shape.", "cell": "A periodic cell of 405 atoms, 8.5 Å long along the line, has two straight dislocations of opposite sign. Each lies 20 Å from the nearest other, and the cell was strained to cancel its mean normal stresses across the line, which leaves shear stresses of up to 0.2 GPa. One dislocation takes the defect.", "method": "Plane-wave PAW DFT in our DFT code, at 0 K, with no vibrations or spin–orbit coupling. Every run has a cutoff of 330 eV (the middle of its fade, and below the program's default for many elements), with our DFT code's larger frozen core for Ta, and Gaussian smearing of 0.25 eV. PBEsol relaxed the structures, at its own lattice. The values in r²SCAN and RPBE are single points on those, scaled to each one's own volume. Each supercell's energy follows our DFT code's search for lower electronic states, magnetic ones included. The reference is a perfect supercell of 216 atoms with the same length along the line. Forces are under 0.02 eV/Å, with the atoms over 11 Å across the line from the defect held, on a 1×1×2 k-mesh that is shifted by a quarter step. Half-shifted meshes of 2×2×7 and 3×3×7 in the two cells, run from the same moments with no new search, change PBEsol's binding by -0.04 eV, which is added to each method's value. They also decide between places within 0.08 eV.", "search": "At the core the learned potential PET-MAD made 29 relaxations, from unlike sites and from random leaps. DFT relaxed 5 structures: the lowest of those and some sites picked for their strain or bonding. The perfect crystal was searched likewise, with 1 in DFT.", "known_errors": "This kind of calculation narrowly missed its check against measurements. r²SCAN gave 9 of 13 bindings within a factor of 1.5 (median error 18%), while H in Al, N in Fe, O in Ta and Ag in Al were 36 to 70% too weak. Differences between like cases had 13 of 16 signs right, but a median error of 53%, where 50% was allowed. That covers only the hosts Al, Fe, Ni, Cu, Ag, Ta and W. In a test with embedded-atom potentials, this cell bound a vacancy 1% more strongly in W and 7% more strongly in Fe than a cell over twice as wide. In 5 DFT repeats, a line at least half as long again changed the binding by 0.015 eV (3%) on average. In 11 random cases, a search twice as wide and from another seed changed none by over 0.03 eV (3%). On nine bindings in Al, Cu, Mo and W, eight of them in smaller cells, r²SCAN in VASP differed by 0.012 eV (2%) on average, and by at most 0.035 eV (9%). On 27 in Al, Nb and Ta it differed by 0.029 eV (4%) on average, and most for Fe, whose moments differed too: by 0.12 eV (14%) in Ta, and by 0.23 eV in Nb, where our DFT code found no binding. In 58 tests of r²SCAN, PBEsol and RPBE on small cells, these settings gave forces within 0.5% of those at 600 eV with the default cores.", "binding_energy_eV": {"PBEsol": 0.57, "r²SCAN": 0.54, "RPBE": 0.58}, "agreement": "All find attraction. They span 0.04 eV, or 7% of their mean size.", "by_place": {"about": "PBEsol's binding at each unlike place that it relaxed, on the relaxations' mesh, plus the finer meshes' change of the best place's binding. So the other rows can be 0.1 eV off.", "columns": ["x from the core's middle (Å)", "y", "the clean site's volume (% over the crystal's)", "nearest atoms", "binding (eV)"], "rows": [[-0.2, 1.1, 2.5, "9 Ta at 2.62–3.25 Å", 0.57], [2.2, 1.6, 0.6, "9 Ta at 2.61–3.23 Å", 0.54], [-1.3, -0.8, 2.4, "9 Ta at 2.62–3.25 Å", 0.53], [-1.9, -6.0, -0.3, "9 Ta at 2.59–3.18 Å", 0.02], [-9.0, -10.2, 0.1, "9 Ta at 2.62–3.25 Å", -0.03, "between the dislocations"]]}, "structures_in_PBEsol": {"about": "Of the main states. Atoms are given in Å from the guest, with z along the line, and at the core y normal to {110}. The crystal's nearest neighbours are 2.84 Å apart. A Löwdin charge depends on its basis, and suits only a comparison of the two places.", "clean_core": {"atoms_unlike_the_crystal's_by_common_neighbour_analysis_in_2.84_ang_of_line": {"other": 3}}, "at_the_core": {"ang_from_the_core's_middle": 1.1, "clean_site's_Voronoi_volume_percent_over_the_crystal's": 2.5, "nearest_atoms": "9 Ta at 2.62–3.25 Å", "ang_off_its_site": 0.33, "host_atoms_that_moved_over_0.3_bonds": 0, "Lowdin_charge_e": 0.47, "moment_added_to_the_cell_muB": 0.0, "atoms": ["Ar 0.00 0.00 0.00", "Ta 1.37 -2.07 0.83", "Ta -1.35 -2.06 -0.90", "Ta -2.75 0.39 -0.36", "Ta 2.77 0.39 0.34", "Ta 0.08 0.38 -2.86", "Ta -0.07 0.38 2.87", "Ta -1.37 2.65 1.17", "Ta 1.39 2.65 -1.17", "Ta -1.40 -2.09 2.05", "Ta 1.42 -2.10 -2.11", "Ta -1.36 2.70 -1.72", "Ta 1.38 2.69 1.71", "Ta -2.80 0.33 2.50", "Ta 2.82 0.33 -2.52", "Ta 2.71 0.37 3.16", "Ta -2.69 0.37 -3.19"]}, "in_the_perfect_crystal": {"nearest_atoms": "9 Ta at 2.61–3.25 Å", "ang_off_its_site": 0.64, "host_atoms_that_moved_over_0.3_bonds": 0, "Lowdin_charge_e": 0.53, "moment_added_to_the_cell_muB": 0.0, "atoms": ["Ar 0.00 0.00 0.00", "Ta -1.68 1.92 0.58", "Ta 1.12 1.92 -1.39", "Ta -0.28 -0.50 2.56", "Ta 2.51 -0.50 0.58", "Ta 1.13 1.93 1.58", "Ta -0.27 -0.48 -3.16", "Ta 1.07 -2.77 -1.31", "Ta -1.60 -2.77 0.57", "Ta -2.94 -0.46 -1.32", "Ta -1.63 1.91 -2.32", "Ta -3.01 -0.47 1.57", "Ta 1.11 -2.84 1.57", "Ta 2.49 -0.47 -2.32", "Ta -1.63 -2.83 -2.29", "Ta -1.60 1.85 3.40", "Ta 2.42 -0.47 3.40", "Ta -0.26 4.18 -0.38", "Ta 3.77 1.86 -0.38"]}}, "run_times": ["PBEsol relaxation of the host alone in the dipole's cell, with a search for lower electronic states, in our DFT code (405 atoms): 93 s on one H100.", "a search of a defect's sites and shapes, with the learned potential PET-MAD, 2 runs (216 to 405 atoms): 89 to 140 s each on 16 vCPUs (AMD EPYC).", "PBEsol relaxation of the defect in the dipole's cell, with a search for lower electronic states, in our DFT code, 5 runs (405 atoms): 76 to 90 s each on one H100.", "PBEsol single point of the host alone in the dipole's cell, on a finer mesh, in our DFT code (405 atoms): 29 s on one H200.", "PBEsol single point of the defect in the dipole's cell, on a finer mesh, in our DFT code, 3 runs (405 atoms): 30 to 31 s each on one H100.", "r²SCAN single point of the defect in the dipole's cell, with a search for lower electronic states, in our DFT code (405 atoms): 128 s on one H100.", "r²SCAN single point of the host alone in the dipole's cell, with a search for lower electronic states, in our DFT code (405 atoms): 117 s on one H200.", "RPBE single point of the defect in the dipole's cell, with a search for lower electronic states, in our DFT code (405 atoms): 63 s on one H100.", "RPBE single point of the host alone in the dipole's cell, with a search for lower electronic states, in our DFT code (405 atoms): 63 s on one H200.", "PBEsol relaxation of the host alone in the perfect supercell, with a search for lower electronic states, in our DFT code (216 atoms): 680 s on 16 vCPUs (AMD EPYC).", "PBEsol relaxation of the defect in the perfect supercell, with a search for lower electronic states, in our DFT code (216 atoms): 28 s on one H100.", "PBEsol single point of the host alone in the perfect supercell, on a finer mesh, in our DFT code (216 atoms): 20 s on one H200.", "PBEsol single point of the defect in the perfect supercell, on a finer mesh, in our DFT code (216 atoms): 20 s on one H100.", "r²SCAN single point of the defect in the perfect supercell, with a search for lower electronic states, in our DFT code (216 atoms): 40 s on one H100.", "r²SCAN single point of the host alone in the perfect supercell, with a search for lower electronic states, in our DFT code (216 atoms): 1,587 s on 16 vCPUs (AMD EPYC).", "RPBE single point of the defect in the perfect supercell, with a search for lower electronic states, in our DFT code (216 atoms): 25 s on one H100.", "RPBE single point of the host alone in the perfect supercell, with a search for lower electronic states, in our DFT code (216 atoms): 688 s on 16 vCPUs (AMD EPYC)."]}